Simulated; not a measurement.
{"formula": "CsGeAt3", "space_group": "R3m", "property": "effective masses", "method": {"name": "r²SCAN+rVV10 without spin–orbit coupling or phonons, as the bare bands' conductivity masses, averaged over each edge's carriers at 300 K", "program": "The DFT code and BoltzTraP2 26.3.1"}, "notes": ["A carrier's mass is the harmonic mean over directions.", "The distance to the next band is the least at one k-point, among the states within 0.1 eV of the edge.", "Spin–orbit coupling on its heavy atoms can change the masses markedly.", "Coordinates of k are in the reciprocal axes of the conventional cell.", "The remaining notes are on the crystal's structure and ground state.", "Nearly all the compounds of At from which the hull is built are copies of like elements' compounds, so a missing competing phase is likelier than usual.", "Spin–orbit coupling, left out unless a result names it, is strong in At. In our r²SCAN tests it raised four astatides' formation energies by 0.2 eV per At atom, lowered KAtF₄'s by as much, and narrowed the astatides' gaps by up to 0.9 eV.", "The ground state's two gaps alone don't show whether spin–orbit coupling has inverted the bands.", "With spin–orbit coupling a gap in r²SCAN+rVV10 is usually too narrow, unless the bands are inverted, so it needn't be nearer the real one than the gap without."], "caution": "Some of these results are doubtful; see the notes after them.", "structure": {"cell": {"a": 8.511, "c": 10.81}, "sites": [["Cs", "3a", 0, 0, 0], ["Ge", "3a", 0, 0, 0.4604], ["At", "9b", 0.1681, 0.8319, 0.3322]], "relaxed_in": "r²SCAN+rVV10", "starting_structure": "a guess, made by putting other elements into another crystal's structure, with its cell estimated from like compounds, by learned potentials and a fit to DFT's volumes"}, "values": {"electron_mass_mₑ": 0.22, "electron_masses_by_direction_mₑ": {"in the ab plane": 0.32, "along c": 0.14}, "electron_density_of_states_mass_mₑ": 0.48, "effective_density_of_conduction_states_at_300_K_per_cm3": 8.2e+18, "conduction_bottom_at": "near k = (0.03, 0.93, 0.5)", "distance_to_the_next_conduction_band_eV": 0.28, "hole_mass_mₑ": 0.16, "hole_masses_by_direction_mₑ": {"in the ab plane": 0.25, "along c": 0.093}, "hole_density_of_states_mass_mₑ": 0.18, "effective_density_of_valence_states_at_300_K_per_cm3": 1.9e+18, "valence_top_at": "zone-boundary point k = (0, 0, 1.5)", "distance_to_the_next_valence_band_eV": 0.85}, "ground_state": {"method": "r²SCAN+rVV10", "program": "dft", "energy_above_hull_meV_per_atom": 0, "magnetic_order": "none"}, "notes_on_the_results": {"notes": ["Spin–orbit coupling may invert these bands, which would make these masses false.", "The remaining notes are on the crystal's structure and ground state.", "At its size, the gap in r²SCAN+rVV10 is typically 20 to 40% too narrow, by our tests, and can be under half the real one."], "on_the_method": {"known_error": "Spin–orbit coupling takes much of this crystal's gap, so these masses can be far off, which our tests don't cover."}}, "run_times": {"this_property": ["r²SCAN+rVV10 single point with band energies, 2 runs (5 atoms, 108 k-points): 33 s (bands at 35 k-points) and 65 s (bands at 118 k-points) on 4 vCPUs (Intel Xeon).", "r²SCAN+rVV10 single point with band energies, 4 runs (5 atoms, 108 k-points): from 27 s (bands at 229 k-points) to 37 s (bands at 320 k-points) on 16 vCPUs (Intel Xeon), summing to 2.2 min.", "BoltzTraP2, band interpolation and Boltzmann transport (5 atoms, 4 bands, 622 irreducible k-points): 17 s on 4 vCPUs (AMD EPYC).", "Together these used 43 vCPU-minutes."]}}